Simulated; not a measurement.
{"material": "Pbca HfO₂(010) on I-43d Sc₄C₃(100)", "family": "junctions of semiconductors and insulators", "design": {"substrate": "Sc4C3", "film": "HfO2 Pbca", "fit": 1}, "method": "One abrupt interface between two stoichiometric slabs in vacuum, at 0 K, with the film strained to the substrate. Indices are on the axes of each space group's standard setting. Each crystal was relaxed beforehand in r²SCAN+rVV10 in VASP. The learned potential PET-MAD ranked its faces and endings, and with D3 chose the arrangement, and but for magnetic metals and some other magnets set the film's thinning and inner displacements and each slab's far face, which DFT holds as they are. r²SCAN+rVV10 in our DFT code (PAW, 480 eV, dipole correction) relaxed up to 6 Å on each side of the interface, and the same atoms of each slab alone, for up to three pairs of endings. The values are those of the pair with the highest work of separation less the cost of its two cuts, which is the potential's less what the bare slabs gain in DFT. That pair's bare substrate is then looked up in a table, made once beforehand, of the slabs that this library's calculations relaxed for the same cut of that face. The lowest in the same cell and on the same k-mesh is taken, unless one on another mesh, or in a smaller cell that tiles this one, is clearly lower. Any with more paired anions is passed over. The table's slab is run as it stands, in this cell and on this k-mesh, and here it's 0.25 J/m² lower than the search's own. So the work of separation, the substrate's bare levels and the dipole are that slab's. The bare film is the search's own, and may not be its lowest. The field that carries the joined cell's band edges to the interface is still fitted with the search's own slab. Band edges are those of the unstrained bulk crystals in HSE06, plus any spin–orbit shift, lined up by the atoms' potentials in each slab's middle, and followed to the interface along any field there. The spin–orbit shifts of HfO₂ are from r²SCAN in VASP.", "check_against_measurements": {"summary": "The valence offsets were compared with published measurements on 103 pairs, whatever face was measured, and the conduction offsets on 40, many of them derived from measured gaps. They were 0.91 and 0.93 eV off (root mean square). Half of the valence offsets were within 0.38 eV, but 19 missed by over 1 eV, and the worst by 3.9 eV. Sorted afterwards, those with a face that is said to be made neutral by a partly filled plane, or with a warning of a field, did no better than predicting no change, and those with a gap of over 6 eV were about 1.2 eV off. The work and the dipole are unchecked. About a fifth of the library was added after this comparison: most of its magnets, ordered alloys and semimetals, every crystal of over 24 atoms, and those with Pr, Nd or a noble gas.", "properties": {"valence offset": {"bar": "missed, with a mean error in a change of 0.92 eV, against a bar of 0.35 and 1.76 for predicting no change", "least_change_taken_as_resolved": "0.95 eV"}, "conduction offset": {"bar": "missed, with a mean error in a change of 0.70 eV, against a bar of 0.35 and 1.42 for predicting no change", "least_change_taken_as_resolved": "0.95 eV"}}}, "warnings": ["Nothing tests how far the two crystals would react in time, or whether this interface could be grown. Other faces, endings or oxygen contents can give very different values."], "caution": "Some of these results are doubtful; see the notes after them.", "substrate": {"formula": "Sc4C3", "space_group": "I-43d", "lattice_lengths_A": [7.194, 7.194, 7.194], "face": "(100)", "cells_in_the_ending": 1, "outer_planes_before_relaxing": "C, Sc₂ at 0.4 Å, C at 0.9 Å, Sc₂ at 1.4 Å (the cut goes through a plane of C₂, and leaves it partly filled, with C)", "on_the_relaxed_bare_face": "each element's outermost atom lies at a depth of 0.0 Å for Sc and 0.9 Å for C", "hse06_gap_eV": 0.97, "r2scan_rvv10_gap_without_spin_orbit_coupling_eV": 0.53, "spin_orbit_coupling_included": false, "bare_ionisation_energy_eV": 3.13, "bare_electron_affinity_eV": 2.16}, "film": {"formula": "HfO2", "space_group": "Pbca", "lattice_lengths_A": [5.037, 9.968, 5.214], "face": "(010)", "cells_in_the_ending": 1, "outer_planes_before_relaxing": "O₂, Hf₂ at 0.9 Å, O₂ at 1.8 Å, O₂ at 2.3 Å", "on_the_relaxed_bare_face": "each element's outermost atom lies at a depth of 0.0 Å for O and 1.0 Å for Hf", "note": "The lattice lengths are the unstrained crystal's, and the bare levels the strained film's.", "hse06_gap_eV": 5.99, "r2scan_rvv10_gap_without_spin_orbit_coupling_eV": 4.88, "spin_orbit_coupling_included": true, "bare_ionisation_energy_eV": 8.71, "bare_electron_affinity_eV": 2.72}, "fit": "2 cells of HfO₂(010) on 1 of Sc₄C₃(100), with [101] along [001], in 51.8 Å² and 187 atoms; the film is strained by +1.0% and −2.4% in the plane and +0.8% along its normal", "values": {"valence_offset_eV": -5.25, "conduction_offset_eV": -0.22, "work_of_separation_J_per_m2": null, "shortest_distance_across_A": 1.98, "interface_dipole_eV": 0.33, "alignment": "staggered (type II), with the lower conduction edge in HfO₂ and the higher valence edge in Sc₄C₃"}, "standard_errors": {}, "definitions": {"valence_offset_eV": "The film's valence edge less the substrate's.", "conduction_offset_eV": "The film's conduction edge less the substrate's.", "work_of_separation_J_per_m2": "The energy to part the interface into two relaxed slabs, with the film still strained.", "shortest_distance_across_A": "The shortest distance between an atom of the substrate and one of the film.", "interface_dipole_eV": "How far joining raises the film's levels against the substrate's, from where a common vacuum level puts them."}, "search": ["Sc₄C₃ ends, before relaxing and in one cell of its face, in C, Sc₂ at 0.4 Å, C at 0.9 Å, Sc₂ at 1.4 Å (the cut goes through a plane of C₂, and leaves it partly filled, with C)", "HfO₂ ends, before relaxing and in one cell of its face, in O₂, Hf₂ at 0.9 Å, O₂ at 1.8 Å, O₂ at 2.3 Å"], "other_endings": [], "bonding": "shortest distance across 1.98 Å (O–Sc, the film's atom first); contacts within 1.17 times their covalent radii and 0.7 Å of both atoms' shortest: O–Sc 11.6 per nm² at 1.98–2.53 Å, Hf–C 1.9 per nm² at 2.04 Å, Hf–Sc 1.9 per nm² at 3.50 Å", "structure": {"cell_A": [[7.194, 0.0, 0.0], [0.0, 7.194, 0.0], [0.0, 0.0, 57.6]], "symbols": "C Sc Sc C Sc Sc C C Sc Sc C Sc Sc C C Sc Sc C Sc Sc C C Sc Sc C Sc Sc C C Sc Sc C Sc Sc C C Sc Sc C Sc Sc C C Sc Sc C Sc Sc C C Sc Sc C Sc Sc C C Sc Sc C Sc Sc C C Sc Sc C Sc Sc C C Sc Sc C Sc Sc C C Sc Sc C Sc Sc C C Sc Sc C Sc Sc C O O Hf Hf O O O O Hf Hf O O O O Hf Hf O O O O Hf Hf O O O O Hf Hf O O O O Hf Hf O O O O Hf Hf O O O O Hf Hf O O O O Hf Hf O O O O Hf Hf O O O O Hf Hf O O O O Hf Hf O O O O Hf Hf O O O O Hf Hf O O O O Hf Hf O O O O Hf Hf O O", "substrate_atoms": 91, "positions_from_the_learned_potential_A": [[6.37, 4.83, 7.49], [4.6, 5.8, 6.95], [6.26, 2.55, 7.42], [5.19, 0.57, 7.83], [3.02, 0.51, 8.45], [0.07, 6.89, 8.1], [2.95, 5.46, 8.62], [0.98, 1.9, 8.45], [3.4, 3.33, 9.06], [0.57, 4.15, 9.09], [5.49, 3.53, 9.83], [5.12, 5.69, 9.96], [5.67, 1.4, 10.13], [3.5, 1.03, 10.5], [0.06, 6.43, 10.33], [1.33, 1.52, 10.74], [2.22, 5.86, 10.81], [1.81, 3.69, 11.21], [6.8, 3.94, 11.87], [3.95, 3.26, 11.88], [6.37, 1.78, 12.28], [4.54, 5.43, 12.2], [6.83, 6.83, 12.58], [3.96, 0.36, 12.58], [1.8, 0.0, 13.12], [1.44, 2.16, 13.66], [2.16, 5.03, 13.66], [0.0, 4.5, 14.02], [3.6, 2.7, 14.02], [5.03, 5.03, 14.38], [5.76, 2.16, 14.38], [5.4, 0.0, 14.92], [3.24, 0.36, 15.46], [0.36, 6.83, 15.46], [2.7, 5.4, 15.82], [0.9, 1.8, 15.82], [3.24, 3.24, 16.18], [0.36, 3.96, 16.18], [5.4, 3.6, 16.72], [5.03, 5.76, 17.26], [5.76, 1.44, 17.26], [3.6, 0.9, 17.62], [0.0, 6.29, 17.62], [1.44, 1.44, 17.98], [2.16, 5.76, 17.98], [1.8, 3.6, 18.52], [6.83, 3.96, 19.06], [3.96, 3.24, 19.06], [6.29, 1.8, 19.42], [4.5, 5.4, 19.42], [6.83, 6.83, 19.78], [3.96, 0.36, 19.78], [1.8, 0.0, 20.32], [1.44, 2.16, 20.85], [2.16, 5.03, 20.85], [0.0, 4.5, 21.22], [3.6, 2.7, 21.22], [5.03, 5.03, 21.58], [5.76, 2.16, 21.58], [5.4, 0.0, 22.12], [3.24, 0.36, 22.65], [0.36, 6.83, 22.65], [2.7, 5.4, 23.01], [0.9, 1.8, 23.01], [3.24, 3.24, 23.38], [0.36, 3.96, 23.38], [5.4, 3.6, 23.91], [5.03, 5.76, 24.45], [5.76, 1.44, 24.45], [3.6, 0.89, 24.79], [0.01, 6.28, 24.78], [1.45, 1.43, 25.17], [2.17, 5.74, 25.18], [1.79, 3.59, 25.63], [6.83, 3.96, 26.2], [3.93, 3.26, 26.27], [6.32, 1.81, 26.6], [4.5, 5.39, 26.58], [6.82, 6.81, 26.9], [3.98, 0.35, 26.94], [1.8, 0.03, 27.55], [1.4, 2.27, 28.08], [2.13, 5.1, 28.22], [0.01, 4.64, 28.24], [3.59, 2.69, 28.35], [5.12, 4.98, 28.81], [5.76, 2.16, 28.8], [5.26, 7.18, 29.03], [3.23, 0.62, 29.64], [0.23, 6.89, 29.63], [0.7, 1.73, 30.18], [0.59, 2.05, 50.65], [1.71, 4.52, 50.64], [0.23, 3.7, 49.63], [3.37, 4.16, 49.63], [7.09, 5.76, 48.8], [1.83, 0.23, 48.8], [1.72, 3.83, 48.2], [7.1, 2.05, 48.2], [1.58, 5.82, 47.34], [5.48, 5.5, 47.34], [0.85, 0.29, 46.39], [7.15, 4.78, 46.39], [1.74, 2.96, 45.58], [2.63, 5.67, 45.58], [0.04, 3.72, 44.63], [3.39, 3.97, 44.63], [5.3, 3.91, 43.7], [7.18, 5.63, 43.7], [3.57, 5.62, 43.24], [1.69, 3.9, 43.24], [1.63, 5.81, 42.3], [5.48, 5.56, 42.31], [7.13, 6.57, 41.36], [6.24, 3.86, 41.36], [0.84, 2.07, 40.55], [1.73, 4.77, 40.55], [0.08, 3.76, 39.6], [3.43, 4.01, 39.61], [7.09, 5.7, 38.67], [1.77, 0.23, 38.67], [1.78, 3.83, 38.21], [7.1, 2.11, 38.21], [1.59, 5.77, 37.28], [5.44, 5.52, 37.28], [0.9, 0.28, 36.22], [7.13, 4.77, 36.32], [1.76, 2.99, 35.48], [2.61, 5.68, 35.46], [0.05, 3.68, 34.63], [3.4, 3.95, 34.6], [5.35, 3.84, 33.62], [7.16, 5.59, 33.7], [3.56, 5.56, 33.12], [1.66, 3.82, 32.96], [1.67, 5.69, 32.19], [5.5, 5.43, 32.33], [7.1, 5.79, 31.23], [5.14, 3.88, 31.02], [4.18, 5.64, 50.65], [5.31, 0.92, 50.64], [3.83, 0.11, 49.63], [6.97, 0.56, 49.63], [3.5, 2.16, 48.8], [5.43, 3.83, 48.8], [5.32, 0.24, 48.2], [3.5, 5.64, 48.2], [5.17, 2.22, 47.34], [1.89, 1.91, 47.34], [4.45, 3.88, 46.39], [3.55, 1.19, 46.39], [5.34, 6.56, 45.58], [6.22, 2.07, 45.58], [3.64, 0.12, 44.63], [6.99, 0.37, 44.63], [1.7, 0.31, 43.7], [3.58, 2.04, 43.7], [7.17, 2.02, 43.24], [5.29, 0.3, 43.24], [5.23, 2.21, 42.3], [1.88, 1.96, 42.31], [3.53, 2.97, 41.36], [2.64, 0.27, 41.36], [4.44, 5.66, 40.55], [5.33, 1.18, 40.55], [3.68, 0.16, 39.6], [7.03, 0.41, 39.61], [3.49, 2.1, 38.67], [5.37, 3.82, 38.67], [5.38, 0.24, 38.21], [3.5, 5.71, 38.21], [5.19, 2.17, 37.28], [1.84, 1.92, 37.28], [4.46, 3.89, 36.28], [3.53, 1.17, 36.3], [5.32, 6.59, 35.48], [6.27, 2.06, 35.55], [3.62, 0.14, 34.55], [6.98, 0.34, 34.55], [1.71, 0.24, 33.3], [3.65, 2.08, 33.76], [7.07, 2.0, 33.21], [5.29, 0.22, 33.06], [5.14, 2.2, 32.28], [1.61, 1.97, 32.02], [3.48, 1.51, 31.37], [2.34, 5.95, 30.28]], "relaxed_positions_A": [[6.37, 4.83, 7.49], [4.6, 5.8, 6.95], [6.26, 2.55, 7.42], [5.19, 0.57, 7.83], [3.02, 0.51, 8.45], [0.07, 6.89, 8.1], [2.95, 5.46, 8.62], [0.98, 1.9, 8.45], [3.4, 3.33, 9.06], [0.57, 4.15, 9.09], [5.49, 3.53, 9.83], [5.12, 5.69, 9.96], [5.67, 1.4, 10.13], [3.5, 1.03, 10.5], [0.06, 6.43, 10.33], [1.33, 1.52, 10.74], [2.22, 5.86, 10.81], [1.81, 3.69, 11.21], [6.8, 3.94, 11.87], [3.95, 3.26, 11.88], [6.37, 1.78, 12.28], [4.54, 5.43, 12.2], [6.83, 6.83, 12.58], [3.96, 0.36, 12.58], [1.8, 0.0, 13.12], [1.44, 2.16, 13.66], [2.16, 5.03, 13.66], [0.0, 4.5, 14.02], [3.6, 2.7, 14.02], [5.03, 5.03, 14.38], [5.76, 2.16, 14.38], [5.4, 0.0, 14.92], [3.24, 0.36, 15.46], [0.36, 6.83, 15.46], [2.7, 5.4, 15.82], [0.9, 1.8, 15.82], [3.24, 3.24, 16.18], [0.36, 3.96, 16.18], [5.4, 3.6, 16.72], [5.03, 5.76, 17.26], [5.76, 1.44, 17.26], [3.6, 0.9, 17.62], [0.0, 6.29, 17.62], [1.44, 1.44, 17.98], [2.16, 5.76, 17.98], [1.8, 3.6, 18.52], [6.83, 3.96, 19.06], [3.96, 3.24, 19.06], [6.29, 1.8, 19.42], [4.5, 5.4, 19.42], [6.83, 6.83, 19.78], [3.96, 0.36, 19.78], [1.8, 0.0, 20.32], [1.44, 2.16, 20.85], [2.16, 5.03, 20.85], [0.0, 4.5, 21.22], [3.6, 2.7, 21.22], [5.03, 5.03, 21.58], [5.76, 2.16, 21.58], [5.4, 0.0, 22.12], [3.24, 0.36, 22.65], [0.36, 6.83, 22.65], [2.7, 5.4, 23.01], [0.9, 1.8, 23.01], [3.24, 3.24, 23.38], [0.36, 3.96, 23.38], [5.4, 3.6, 23.91], [5.03, 5.76, 24.45], [5.76, 1.44, 24.45], [3.59, 0.9, 24.8], [0.01, 6.29, 24.8], [1.44, 1.44, 25.17], [2.16, 5.73, 25.18], [1.79, 3.59, 25.67], [6.83, 3.97, 26.22], [3.93, 3.25, 26.27], [6.28, 1.81, 26.62], [4.5, 5.39, 26.6], [6.83, 6.82, 26.91], [3.96, 0.35, 26.93], [1.79, 0.05, 27.63], [1.41, 2.27, 28.1], [2.12, 5.09, 28.21], [0.01, 4.67, 28.27], [3.58, 2.7, 28.38], [5.09, 4.98, 28.78], [5.75, 2.16, 28.79], [5.26, 7.18, 29.07], [3.25, 0.62, 29.64], [0.2, 6.85, 29.63], [0.65, 1.72, 30.24], [0.61, 2.04, 50.63], [1.73, 4.52, 50.63], [0.25, 3.7, 49.61], [3.39, 4.16, 49.61], [7.11, 5.75, 48.78], [1.85, 0.23, 48.78], [1.74, 3.83, 48.18], [7.12, 2.05, 48.18], [1.59, 5.81, 47.32], [5.5, 5.5, 47.32], [0.87, 0.28, 46.37], [7.17, 4.78, 46.37], [1.76, 2.96, 45.56], [2.65, 5.67, 45.56], [0.06, 3.72, 44.61], [3.41, 3.97, 44.61], [5.32, 3.91, 43.68], [7.2, 5.63, 43.68], [3.59, 5.62, 43.22], [1.71, 3.9, 43.22], [1.65, 5.81, 42.28], [5.5, 5.55, 42.29], [7.15, 6.57, 41.34], [6.26, 3.86, 41.34], [0.86, 2.06, 40.53], [1.75, 4.77, 40.53], [0.1, 3.76, 39.58], [3.45, 4.01, 39.59], [7.11, 5.69, 38.65], [1.79, 0.22, 38.65], [1.8, 3.83, 38.19], [7.12, 2.11, 38.19], [1.61, 5.77, 37.26], [5.46, 5.52, 37.26], [0.88, 0.27, 36.26], [7.14, 4.73, 36.36], [1.79, 2.97, 35.49], [2.61, 5.67, 35.48], [0.08, 3.68, 34.61], [3.43, 3.95, 34.57], [5.38, 3.84, 33.62], [7.18, 5.58, 33.74], [3.6, 5.58, 33.16], [1.72, 3.85, 32.99], [1.72, 5.72, 32.18], [5.52, 5.42, 32.31], [7.15, 5.78, 31.28], [5.16, 3.86, 31.04], [4.2, 5.64, 50.63], [5.33, 0.92, 50.63], [3.85, 0.1, 49.61], [6.99, 0.56, 49.61], [3.51, 2.16, 48.78], [5.45, 3.82, 48.78], [5.33, 0.24, 48.18], [3.52, 5.64, 48.18], [5.19, 2.22, 47.32], [1.91, 1.9, 47.32], [4.47, 3.88, 46.37], [3.57, 1.18, 46.37], [5.36, 6.55, 45.56], [6.24, 2.07, 45.56], [3.66, 0.12, 44.61], [7.01, 0.37, 44.61], [1.72, 0.31, 43.68], [3.6, 2.03, 43.68], [7.19, 2.02, 43.22], [5.31, 0.3, 43.22], [5.25, 2.21, 42.28], [1.9, 1.96, 42.29], [3.55, 2.97, 41.34], [2.66, 0.26, 41.34], [4.46, 5.66, 40.53], [5.35, 1.17, 40.53], [3.7, 0.16, 39.58], [7.05, 0.41, 39.59], [3.51, 2.1, 38.65], [5.39, 3.82, 38.65], [5.4, 0.23, 38.19], [3.52, 5.7, 38.19], [5.21, 2.17, 37.26], [1.86, 1.92, 37.26], [4.45, 3.88, 36.31], [3.54, 1.12, 36.34], [5.34, 6.57, 35.49], [6.27, 2.05, 35.56], [3.65, 0.14, 34.52], [7.0, 0.33, 34.53], [1.74, 0.25, 33.33], [3.72, 2.07, 33.81], [7.12, 2.01, 33.26], [5.34, 0.21, 33.09], [5.19, 2.19, 32.24], [1.62, 1.98, 32.01], [3.51, 1.48, 31.43], [2.41, 5.91, 30.32]], "largest_force_eV_per_A": 0.015}, "notes_on_the_results": {"warnings": ["Alone, the slab of Sc₄C₃ has states deep in its gap, as a face that isn't fully reconstructed does. Its bare levels, the dipole and the work may therefore be far from a real surface's, and so may the line-up where the crystals hardly bond.", "The joined cell has rearranged, moving an atom of O in HfO₂ by 1.8 Å, and another search could end elsewhere.", "The crystals have begun to react or mix, and the values include that. These atoms have lost at least half of their shortest bonds to their own crystal, and are bonded to the other: 1 O of HfO₂ (from Hf to Sc).", "Alone, the slab of Sc₄C₃ has rearranged, moving an atom of C by 2.2 Å. Its bare levels are that slab's, and the work is measured against it.", "The method joins the film to the table's slab again only where under 0.5 J/m² of work is left, so this joined cell is the search's own, and may not be the lowest. A lower one would have a higher work, and could have another line-up and dipole.", "The comparison with measurements had each search's own bare slabs and joined cell, so it doesn't test a work that is found this way."], "why_null": "Values of work_of_separation_J_per_m2 that aren't known to be sound are left out."}, "run_times": ["structure search with the learned potential PET-MAD and D3 (187 atoms): 360 s on 16 vCPUs (AMD EPYC).", "r²SCAN+rVV10 potentials and edges of a bulk crystal in our DFT code, 2 runs (14 to 24 atoms): 11 to 12 s each on 16 vCPUs (Intel Xeon).", "HSE06 band edges of a bulk crystal in our DFT code (14 atoms): 14 s on 16 vCPUs (AMD EPYC).", "HSE06 band edges of a bulk crystal in our DFT code (24 atoms): 25 s on 60 vCPUs (AMD EPYC).", "r²SCAN+rVV10 relaxation of a slab in our DFT code, 3 runs (91 to 187 atoms): 41 to 364 s each on 16 vCPUs (AMD EPYC).", "r²SCAN+rVV10 single point of a slab in our DFT code, 3 runs (91 to 187 atoms): 103 to 377 s each on 16 vCPUs (AMD EPYC, Intel Xeon).", "r²SCAN+rVV10 single point of the table's slab in our DFT code (91 atoms): 265 s on 16 vCPUs (Intel Xeon).", "HSE06 band edges of Sc₄C₃, at listed points and over the zone, in our DFT code (14 atoms): 19 s on 16 vCPUs (Intel Xeon).", "HSE06 band edges of HfO₂, at listed points and over the zone, in our DFT code (24 atoms): 34 s on 16 vCPUs (AMD EPYC)."]}